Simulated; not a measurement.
{"title": "Ordered monolayers of R–PO(OH)₂ (R = 1H,1H,2H,2H-perfluorodecyl) on bare rutile GeO₂(110)", "method": "Plane-wave PAW DFT in VASP 6.6.1, at 0 K with no vibrations. rev-vdW-DF2 relaxed the structures, and r²SCAN+rVV10, optB88-vdW and BEEF-vdW are single points on those. The three vdW-DFs use VASP's recommended PAW datasets at 500 eV, and r²SCAN+rVV10 harder ones at 600 eV. The single points have real-space projectors, a dipole correction and on a metal a finer mesh of k-points than the relaxations. Smearing is Gaussian, of 0.15 eV on a metal and otherwise 0.03, and energies are extrapolated to none. At each density, rigid molecules with extended chains were packed from random starts, the learned potential PET-MAD-S with D3 relaxed and varied the best of those, and DFT relaxed the lowest few. The free molecule is the lowest of up to four conformers, with its chain extended. A second search on the potential began from the lowest arrangements of the heads and their protons that it had found with ethyl tails.", "known_errors": "This kind of calculation missed our marks against measured monolayers, each of which was compared at its measured density, or else at the one with the lowest energy per molecule. For 33 layers the change of work function was off by 0.5 to 0.6 eV (69 to 87%, by the functional), mostly too negative, which is about as poor as guessing one value. Only 8 of those were measured from a clean face, and there rev-vdW-DF2 was off by 0.4 eV (56%). The tilts of 22 were off by 23° (109%), mostly too large. The thicknesses of 13 were off by 18%, and the densities of 18 by 19%, both mostly too small. The energies are unchecked. A second, harder search of 55 random layers found a packing over 0.1 eV lower for 3 of them, by up to 0.3 eV (16%). It moved their changes of work function, which depend strongly on the packing, by about 0.14 eV (12%) on average, and by up to 1.6 eV. Finer k-points moved 16 layers' energies by at most 0.02 eV (0.3% on average). The layer is a perfect crystal with at most three molecules in its cell, on a flat face. So small a cell can space the heads unevenly, which overstates a layer's crowding. A real layer has disordered chains, domains and pinholes, and may rebuild the face, as thiolates do on Cu, Ag and Au by binding adatoms. The search started from the stated form of the head, with acidic protons free to move, so another form may be lower. No barrier to forming the layer, or to its falling apart, was calculated. The energies leave out the entropy that a gas loses on binding, and any solvent, so they don't by themselves say which density forms. ", "face": {"name": "bare rutile GeO₂(110)", "made": "The slab was cut from the bulk crystal, with 4 trilayers, of which the lowest 2 are held. Its back is bare and relaxed. It keeps the lattice constants of r²SCAN+rVV10, and was relaxed again in each layer's own cell.", "caveat": "Binding on this face changes with the number of layers. On the bare slab, split water is bound about 0.1 eV (7%) more weakly than with five or six."}, "molecule": {"formula": "C₁₀H₆F₁₇O₃P", "smiles": "OP(=O)(O)CCC(F)(F)C(F)(F)C(F)(F)C(F)(F)C(F)(F)C(F)(F)C(F)(F)C(F)(F)F", "R": "1H,1H,2H,2H-perfluorodecyl"}, "equation": "R–PO(OH)₂ → RPO₃H* + H*", "notation": "* marks what is on the face, and a negative energy is downhill from the clean face and the gas. The H* is on one of the face's anions. A tilt is from the face's normal, and the thickness runs from the clean face's highest atom to each molecule's highest, both other than H, and is averaged over the cell's molecules. The change of work function is that of the vacuum level over the face, against that under the slab. It leaves out band bending.", "layers": [{"molecules_per_nm²": 3.74, "area_per_molecule_Å²": 26.8, "molecules_in_the_cell": 2, "k_points": "2×3", "energy_of_the_equation_per_molecule_eV": {"rev-vdW-DF2": -3.15, "r²SCAN+rVV10": -3.73, "optB88-vdW": -3.77, "BEEF-vdW": -2.68}, "energy_per_area_in_rev-vdW-DF2_eV_per_nm²": -11.8, "change_of_work_function_eV": {"rev-vdW-DF2": -0.69, "r²SCAN+rVV10": -0.73, "optB88-vdW": -0.68, "BEEF-vdW": -0.62}, "tilt_of_each_tail_degrees": [16, 24], "thickness_Å": 14.6, "gauche_bonds_within_the_cell's_tails": 1, "each_molecule's_bonds_to_the_face_Å": ["O–Ge 1.90, O–Ge 1.99", "O–Ge 1.91"], "packings_relaxed_with_the_potential": 476, "DFT's_other_packings_above_it_eV_per_molecule": [0.06, 0.17], "doubts": ["Some of these results are doubtful; see the notes after them."], "notes_on_the_results": {"doubts": ["A proton has passed between the cell's heads, which hold 0 and 2 acidic H, so the equation gives only their average form."]}}, {"molecules_per_nm²": 2.8, "area_per_molecule_Å²": 35.7, "molecules_in_the_cell": 1, "k_points": "3×3", "energy_of_the_equation_per_molecule_eV": {"rev-vdW-DF2": -3.6, "r²SCAN+rVV10": -4.2, "optB88-vdW": -4.16, "BEEF-vdW": -3.05}, "energy_per_area_in_rev-vdW-DF2_eV_per_nm²": -10.1, "change_of_work_function_eV": {"rev-vdW-DF2": -0.93, "r²SCAN+rVV10": -0.97, "optB88-vdW": -0.92, "BEEF-vdW": -0.87}, "tilt_of_each_tail_degrees": [43], "thickness_Å": 12.1, "gauche_bonds_within_the_cell's_tails": 0, "each_molecule's_bonds_to_the_face_Å": ["O–Ge 1.96, O–Ge 1.99"], "packings_relaxed_with_the_potential": 240, "DFT's_other_packings_above_it_eV_per_molecule": [0.04, 0.26]}, {"molecules_per_nm²": 2.24, "area_per_molecule_Å²": 44.6, "molecules_in_the_cell": 2, "k_points": "2×2", "energy_of_the_equation_per_molecule_eV": {"rev-vdW-DF2": -3.66, "r²SCAN+rVV10": -4.27, "optB88-vdW": -4.16, "BEEF-vdW": -3.1}, "energy_per_area_in_rev-vdW-DF2_eV_per_nm²": -8.2, "change_of_work_function_eV": {"rev-vdW-DF2": -0.86, "r²SCAN+rVV10": -0.89, "optB88-vdW": -0.85, "BEEF-vdW": -0.8}, "tilt_of_each_tail_degrees": [55, 52], "thickness_Å": 10.7, "gauche_bonds_within_the_cell's_tails": 0, "each_molecule's_bonds_to_the_face_Å": ["O–Ge 1.92, O–Ge 1.92", "O–Ge 1.91, O–Ge 1.97"], "packings_relaxed_with_the_potential": 478, "DFT's_other_packings_above_it_eV_per_molecule": [0.02, 0.12], "notes_on_the_results": {"doubts": ["Protons moved as it relaxed. In each cell the molecules have given 3 to the face, where by the equation they give 2. The values are of the relaxed structure."]}}], "between_the_densities": {"molecules_per_nm²_with_the_lowest_energy_per_molecule": {"rev-vdW-DF2": 2.24, "r²SCAN+rVV10": 2.24, "optB88-vdW": 2.8, "BEEF-vdW": 2.24}, "one_density_is_within_0.05_eV_of_the_lowest_in_every_method": true, "energy_of_each_added_molecule_eV": {"from 2.24 to 2.80 per nm²": {"rev-vdW-DF2": -3.4, "r²SCAN+rVV10": -4.0, "optB88-vdW": -4.2, "BEEF-vdW": -2.9}, "from 2.80 to 3.74 per nm²": {"rev-vdW-DF2": -1.8, "r²SCAN+rVV10": -2.3, "optB88-vdW": -2.6, "BEEF-vdW": -1.6}}, "note": "An added molecule's energy is a small difference between two layers, which magnifies their errors several times."}, "structure_of_one_layer": {"molecules_per_nm²": 3.74, "cell_Å": [[6.976, 5.041, 0.0], [-3.643, 5.041, 0.0], [0.0, 0.0, 48.0]], "atoms_Å": ["O 5.15 7.56 1.00 held", "Ge 6.97 5.04 2.46 held", "Ge -0.66 3.36 2.07 held", "O 0.48 1.78 2.16 held", "O -1.81 4.94 2.16 held", "O 5.15 7.56 3.44 held", "O 6.97 5.04 4.26 held", "Ge 5.15 7.56 5.28 held", "Ge 1.16 0.84 5.51 held", "O -1.38 4.35 5.39 held", "O 0.05 2.37 5.39 held", "O 6.97 5.04 6.68 held", "O 5.15 7.56 7.31", "Ge 6.97 5.04 8.63", "Ge -0.66 3.36 8.53", "O 0.45 1.82 8.57", "O -1.78 4.90 8.57", "O 5.15 7.55 9.79", "O 6.96 5.04 10.51", "Ge 5.16 7.56 11.72", "Ge 1.14 0.81 11.77", "O -1.36 4.34 11.70", "O 0.05 2.37 11.73", "O 7.01 5.04 13.00", "O 0.50 4.20 1.00 held", "Ge 2.32 1.68 2.46 held", "Ge 1.67 5.04 2.07 held", "O 2.81 3.46 2.16 held", "O 0.52 6.62 2.16 held", "O 0.50 4.20 3.44 held", "O 2.32 1.68 4.26 held", "Ge 0.50 4.20 5.28 held", "Ge 3.49 2.52 5.51 held", "O 0.95 6.03 5.39 held", "O 2.38 4.05 5.39 held", "O 2.32 1.68 6.68 held", "O 0.50 4.20 7.30", "Ge 2.32 1.68 8.62", "Ge 1.66 5.04 8.52", "O 2.78 3.50 8.59", "O 0.55 6.59 8.60", "O 0.50 4.20 9.76", "O 2.30 1.67 10.52", "Ge 0.50 4.19 11.69", "Ge 3.48 2.54 11.68", "O 0.95 6.04 11.68", "O 2.38 4.06 11.63", "O 2.33 1.75 12.98", "O 2.83 5.88 1.00 held", "Ge 4.65 3.36 2.46 held", "Ge 3.99 6.72 2.07 held", "O 5.13 5.14 2.16 held", "O 2.85 8.31 2.16 held", "O 2.83 5.88 3.44 held", "O 4.65 3.36 4.26 held", "Ge 2.83 5.88 5.28 held", "Ge 5.81 4.20 5.51 held", "O 3.28 7.71 5.39 held", "O 4.70 5.73 5.39 held", "O 4.65 3.36 6.68 held", "O 2.82 5.88 7.30", "Ge 4.65 3.37 8.63", "Ge 3.99 6.72 8.52", "O 5.10 5.18 8.57", "O 2.87 8.27 8.57", "O 2.83 5.89 9.77", "O 4.68 3.39 10.54", "Ge 2.82 5.87 11.69", "Ge 5.86 4.22 11.81", "O 3.27 7.69 11.76", "O 4.69 5.73 11.80", "O 4.58 3.39 13.01", "O 0.58 4.23 13.58", "P 1.37 5.25 14.45", "O 2.67 5.75 13.67", "O 0.51 6.45 14.83", "C 1.96 4.26 15.84", "C 2.18 4.95 17.20", "C 2.74 3.92 18.16", "F 3.89 3.36 17.62", "F 1.85 2.88 18.33", "C 3.21 4.39 19.58", "F 3.86 3.35 20.17", "F 4.11 5.42 19.40", "C 2.09 4.89 20.56", "F 1.15 3.90 20.68", "F 1.50 5.98 20.00", "C 2.59 5.25 22.01", "F 3.16 4.15 22.56", "F 3.54 6.23 21.90", "C 1.47 5.75 22.99", "F 0.88 6.86 22.45", "F 0.53 4.76 23.11", "C 1.98 6.12 24.43", "F 2.91 7.11 24.32", "F 2.57 5.02 24.99", "C 0.86 6.61 25.42", "F 0.31 7.75 24.92", "F -0.10 5.65 25.53", "C 1.35 6.94 26.87", "F 1.81 5.83 27.49", "F 2.34 7.87 26.86", "F 0.30 7.43 27.56", "H 2.84 1.42 13.80", "H 2.88 3.77 15.50", "H 1.23 3.44 15.94", "H 1.24 5.35 17.61", "H 2.90 5.77 17.12", "O -0.03 1.51 15.09", "P -1.48 2.08 14.98", "O -1.86 2.64 13.63", "O -2.45 0.91 15.37", "C -1.70 3.43 16.14", "C -1.82 3.06 17.62", "C -2.16 4.32 18.41", "F -3.21 5.00 17.82", "F -1.07 5.17 18.41", "C -2.56 4.02 19.88", "F -3.75 3.34 19.84", "F -1.61 3.19 20.41", "C -2.71 5.26 20.82", "F -3.56 6.15 20.22", "F -1.48 5.84 20.95", "C -3.27 4.93 22.25", "F -4.54 4.45 22.10", "F -2.49 3.96 22.80", "C -3.31 6.15 23.24", "F -2.04 6.64 23.38", "F -4.10 7.12 22.69", "C -3.87 5.81 24.67", "F -3.05 4.88 25.25", "F -5.12 5.28 24.53", "C -3.98 7.04 25.63", "F -2.76 7.65 25.74", "F -4.88 7.92 25.13", "C -4.44 6.69 27.09", "F -5.64 6.06 27.08", "F -3.54 5.90 27.72", "F -4.56 7.84 27.78", "H 4.77 2.78 13.79", "H -2.64 3.90 15.79", "H -0.91 4.17 15.96", "H -0.89 2.64 18.02", "H -2.62 2.33 17.78", "H 3.80 5.83 14.64", "H 7.05 5.85 14.33"]}, "run_times": ["rev-vdW-DF2 relaxation of a molecule in VASP, with the learned potential PET-MAD-S choosing the steps, 3 runs (37 atoms): 749 to 2,086 s each on 32 vCPUs (AMD EPYC).", "single points of a molecule in VASP, in rev-vdW-DF2, optB88-vdW, BEEF-vdW (37 atoms): 1,159 s on 32 vCPUs (AMD EPYC).", "single points of a molecule in VASP, in r²SCAN+rVV10 (37 atoms): 684 s on 32 vCPUs (AMD EPYC).", "search over packings with the learned potential PET-MAD-S and D3, 20 runs (98 to 194 atoms): 987 to 2,945 s each on 32 vCPUs (AMD EPYC, Intel Xeon).", "rev-vdW-DF2 relaxation in VASP, with the learned potential PET-MAD-S choosing the steps, 14 runs (72 to 194 atoms): 539 to 5,375 s each on 32 vCPUs (AMD EPYC, Intel Xeon).", "single points in VASP, in rev-vdW-DF2, optB88-vdW, BEEF-vdW, 5 runs (72 to 194 atoms): 697 to 3,795 s each on 32 vCPUs (AMD EPYC, Intel Xeon).", "single points in VASP, in r²SCAN+rVV10, 6 runs (48 to 194 atoms): 664 to 4,305 s each on 32 vCPUs (AMD EPYC, Intel Xeon).", "single points in VASP, in rev-vdW-DF2, with spin, 3 runs (85 to 194 atoms): 2,135 to 2,752 s each on 32 vCPUs (AMD EPYC, Intel Xeon).", "search over packings with the learned potential PET-MAD-S and D3, 10 runs (61 to 85 atoms): 336 to 721 s each on 16 vCPUs (AMD EPYC).", "rev-vdW-DF2 relaxation in VASP, with the learned potential PET-MAD-S choosing the steps, 3 runs (48 atoms): 710 to 1,303 s each on 16 vCPUs (AMD EPYC).", "single points in VASP, in rev-vdW-DF2, optB88-vdW, BEEF-vdW (48 atoms): 1,333 s on 16 vCPUs (AMD EPYC)."]}